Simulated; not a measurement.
{"series": "Diffusion of C along grain boundaries of Nb (bcc)", "what_changes": "the boundary", "about": "These values are gathered from the members' own records, and the series may have further members that aren't given here. A pair of members is compared in the methods that have both. The methods disagree on it if two put it in opposite orders, each by more than any stated margin, and it's otherwise too close to tell if one is within that margin. Signs are counted likewise. A percentage is null where the mean size is within the margin. Agreement between methods doesn't show that they're right.", "quantities": [{"quantity": "activation energy in the easiest direction, in eV", "methods_and_checks": ["r²SCAN forms and saddles in the DFT code, from a learned potential's search, with the other methods as single points on those structures, scaled to their own lattices. They're at 0 K, with one defect in a small periodic cell. Each activation energy counts from the lowest state in its own cell, so a boundary that binds the mover can have a higher one than the crystal and still carry more. H, B, C, N and O were made to travel only as interstitials. This sort missed its lab check, of activation energies in metals. Differences between guests in one metal were off by 0.41 eV, or 148% of their measured size. Differences between metals' self-diffusion were off by 0.50 eV, or 54% of their measured size. Most guests' measurements are of the triple product, which includes segregation, and were compared with the route's top over the guest in the perfect crystal. The median of three of our higher-energy boundaries stood for a polycrystal. Each was taken in its easiest direction, though a real polycrystal needs the harder ones too."], "members": [{"member": "Σ3 (112)[1-10] symmetric tilt boundary", "note": "For C on a site, at the boundary: in its lowest form the two sides have sheared by 0.5 Å, which one defect couldn't do to a wide boundary, so its energy depends on the cell's coverage.", "r²SCAN": 1.82, "PBEsol": 1.87, "RPBE": 1.77}, {"member": "Σ5 (310)[001] symmetric tilt boundary", "note": "For C as an interstitial, at the boundary: in its lowest form the two sides have sheared by 0.6 Å, which one defect couldn't do to a wide boundary, so its energy depends on the cell's coverage.", "r²SCAN": 1.47, "PBEsol": 1.6, "RPBE": 1.36}, {"member": "Σ9 (114)[1-10] symmetric tilt boundary", "r²SCAN": 1.31, "PBEsol": 1.3, "RPBE": 1.24}, {"member": "Σ5 (210)[001] symmetric tilt boundary", "r²SCAN": 1.44, "PBEsol": 1.54, "RPBE": 1.38}, {"member": "Σ3 (111)[1-10] symmetric tilt boundary", "r²SCAN": 1.34, "PBEsol": 1.28, "RPBE": 1.27}], "agreement": {"margin": 0.05, "all methods": {"on_each_member's_sign": {"agree": 5, "disagree": 0}, "on_each_pair's_order": {"agree": 8, "disagree": 0, "too_close_to_tell": 2}}, "PBEsol against r²SCAN": {"on_each_member's_sign": {"agree": 5, "disagree": 0}, "on_each_pair's_order": {"agree": 8, "disagree": 0, "too_close_to_tell": 2}, "mean_difference": 0.042, "mean_absolute_difference_as_percent_of_the_mean_size": 4.7, "mean_absolute_difference_in_changes_between_members_as_percent_of_their_mean_size": 42.6}, "RPBE against r²SCAN": {"on_each_member's_sign": {"agree": 5, "disagree": 0}, "on_each_pair's_order": {"agree": 8, "disagree": 0, "too_close_to_tell": 2}, "mean_difference": -0.072, "mean_absolute_difference_as_percent_of_the_mean_size": 4.9, "mean_absolute_difference_in_changes_between_members_as_percent_of_their_mean_size": 11.3}}}, {"quantity": "segregation energy of the lowest state, in eV (negative where it's bound)"}, {"quantity": "activation energy in the easiest direction less the perfect crystal's, in eV", "methods_and_checks": ["r²SCAN forms and saddles in the DFT code, from a learned potential's search, with the other methods as single points on those structures, scaled to their own lattices. They're at 0 K, with one defect in a small periodic cell. Each activation energy counts from the lowest state in its own cell, so a boundary that binds the mover can have a higher one than the crystal and still carry more. H, B, C, N and O were made to travel only as interstitials. This sort missed its lab check, of activation energies in metals. Differences between guests in one metal were off by 0.41 eV, or 148% of their measured size. Differences between metals' self-diffusion were off by 0.50 eV, or 54% of their measured size. Most guests' measurements are of the triple product, which includes segregation, and were compared with the route's top over the guest in the perfect crystal. The median of three of our higher-energy boundaries stood for a polycrystal. Each was taken in its easiest direction, though a real polycrystal needs the harder ones too."], "members": [{"member": "Σ3 (112)[1-10] symmetric tilt boundary", "note": "For C on a site, at the boundary: in its lowest form the two sides have sheared by 0.5 Å, which one defect couldn't do to a wide boundary, so its energy depends on the cell's coverage.", "r²SCAN": 0.43, "PBEsol": 0.43, "RPBE": 0.43}, {"member": "Σ5 (310)[001] symmetric tilt boundary", "note": "For C as an interstitial, at the boundary: in its lowest form the two sides have sheared by 0.6 Å, which one defect couldn't do to a wide boundary, so its energy depends on the cell's coverage.", "r²SCAN": 0.07, "PBEsol": 0.16, "RPBE": 0.01}, {"member": "Σ9 (114)[1-10] symmetric tilt boundary", "r²SCAN": -0.08, "PBEsol": -0.14, "RPBE": -0.1}, {"member": "Σ5 (210)[001] symmetric tilt boundary", "r²SCAN": 0.05, "PBEsol": 0.1, "RPBE": 0.04}, {"member": "Σ3 (111)[1-10] symmetric tilt boundary", "r²SCAN": -0.05, "PBEsol": -0.16, "RPBE": -0.08}], "agreement": {"margin": 0.05, "all methods": {"on_each_member's_sign": {"agree": 2, "disagree": 0, "too_close_to_tell": 3}, "on_each_pair's_order": {"agree": 8, "disagree": 0, "too_close_to_tell": 2}}, "PBEsol against r²SCAN": {"on_each_member's_sign": {"agree": 3, "disagree": 0, "too_close_to_tell": 2}, "on_each_pair's_order": {"agree": 8, "disagree": 0, "too_close_to_tell": 2}, "mean_difference": -0.006, "mean_absolute_difference_as_percent_of_the_mean_size": 45.6, "mean_absolute_difference_in_changes_between_members_as_percent_of_their_mean_size": 44.7}, "RPBE against r²SCAN": {"on_each_member's_sign": {"agree": 2, "disagree": 0, "too_close_to_tell": 3}, "on_each_pair's_order": {"agree": 8, "disagree": 0, "too_close_to_tell": 2}, "mean_difference": -0.024, "mean_absolute_difference_as_percent_of_the_mean_size": 17.6, "mean_absolute_difference_in_changes_between_members_as_percent_of_their_mean_size": 12.3}}}, {"quantity": "activation energy of that mover's dilute flux in the easiest direction less the perfect crystal's, in eV (with the segregation energy counted)", "methods_and_checks": ["r²SCAN forms and saddles in the DFT code, from a learned potential's search, with the other methods as single points on those structures, scaled to their own lattices. They're at 0 K, with one defect in a small periodic cell. Each activation energy counts from the lowest state in its own cell, so a boundary that binds the mover can have a higher one than the crystal and still carry more. H, B, C, N and O were made to travel only as interstitials. This sort missed its lab check, of activation energies in metals. Differences between guests in one metal were off by 0.41 eV, or 148% of their measured size. Differences between metals' self-diffusion were off by 0.50 eV, or 54% of their measured size. Most guests' measurements are of the triple product, which includes segregation, and were compared with the route's top over the guest in the perfect crystal. The median of three of our higher-energy boundaries stood for a polycrystal. Each was taken in its easiest direction, though a real polycrystal needs the harder ones too."], "members": [{"member": "Σ3 (112)[1-10] symmetric tilt boundary", "note": "For C on a site, at the boundary: in its lowest form the two sides have sheared by 0.5 Å, which one defect couldn't do to a wide boundary, so its energy depends on the cell's coverage.", "r²SCAN": 0.06, "PBEsol": -0.01, "RPBE": 0.04}, {"member": "Σ5 (310)[001] symmetric tilt boundary", "note": "For C as an interstitial, at the boundary: in its lowest form the two sides have sheared by 0.6 Å, which one defect couldn't do to a wide boundary, so its energy depends on the cell's coverage.", "r²SCAN": -1.0, "PBEsol": -1.17, "RPBE": -0.99}, {"member": "Σ9 (114)[1-10] symmetric tilt boundary", "r²SCAN": -0.22, "PBEsol": -0.37, "RPBE": -0.3}, {"member": "Σ5 (210)[001] symmetric tilt boundary", "r²SCAN": -0.68, "PBEsol": -0.84, "RPBE": -0.7}, {"member": "Σ3 (111)[1-10] symmetric tilt boundary", "r²SCAN": -0.58, "PBEsol": -0.72, "RPBE": -0.56}], "agreement": {"margin": 0.05, "all methods": {"on_each_member's_sign": {"agree": 4, "disagree": 0, "too_close_to_tell": 1}, "on_each_pair's_order": {"agree": 10, "disagree": 0}}, "PBEsol against r²SCAN": {"on_each_member's_sign": {"agree": 4, "disagree": 0, "too_close_to_tell": 1}, "on_each_pair's_order": {"agree": 10, "disagree": 0}, "mean_difference": -0.138, "mean_absolute_difference_as_percent_of_the_mean_size": 27.2, "mean_absolute_difference_in_changes_between_members_as_percent_of_their_mean_size": 8.5}, "RPBE against r²SCAN": {"on_each_member's_sign": {"agree": 4, "disagree": 0, "too_close_to_tell": 1}, "on_each_pair's_order": {"agree": 10, "disagree": 0}, "mean_difference": -0.018, "mean_absolute_difference_as_percent_of_the_mean_size": 5.9, "mean_absolute_difference_in_changes_between_members_as_percent_of_their_mean_size": 8.9}}}]}